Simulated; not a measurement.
{"material": "P6₃/mmc BN(0001) on P4/nmm BaHCl(001)", "family": "junctions of semiconductors and insulators", "design": {"substrate": "BaHCl", "film": "BN", "fit": 1}, "method": "One abrupt interface between two stoichiometric slabs in vacuum, at 0 K, with the film strained to the substrate. Indices are on the axes of each space group's standard setting. Each crystal was relaxed beforehand in r²SCAN+rVV10 in VASP. The learned potential PET-MAD ranked its faces and endings, and with D3 chose the arrangement, and but for magnetic metals and some other magnets set the film's thinning and inner displacements and each slab's far face, which DFT holds as they are. r²SCAN+rVV10 in our DFT code (PAW, 480 eV, dipole correction) relaxed up to 6 Å on each side of the interface, and the same atoms of each slab alone, for up to three pairs of endings. The values are those of the pair with the highest work of separation less the cost of its two cuts, which is the potential's less what the bare slabs gain in DFT. Band edges are those of the unstrained bulk crystals in HSE06, plus any spin–orbit shift from r²SCAN in VASP, lined up by the atoms' potentials in each slab's middle, and followed to the interface along any field there.", "check_against_measurements": {"summary": "The valence offsets were compared with published measurements on 103 pairs, whatever face was measured, and the conduction offsets on 40, many of them derived from measured gaps. They were 0.91 and 0.93 eV off (root mean square). Half of the valence offsets were within 0.38 eV, but 19 missed by over 1 eV, and the worst by 3.9 eV. Sorted afterwards, those with a face that is said to be made neutral by a partly filled plane, or with a warning of a field, did no better than predicting no change, and those with a gap of over 6 eV were about 1.2 eV off. The work and the dipole are unchecked. About a fifth of the library was added after this comparison: most of its magnets, ordered alloys and semimetals, every crystal of over 24 atoms, and those with Pr, Nd or a noble gas.", "properties": {"valence offset": {"bar": "missed, with a mean error in a change of 0.92 eV, against a bar of 0.35 and 1.76 for predicting no change", "least_change_taken_as_resolved": "0.95 eV"}, "conduction offset": {"bar": "missed, with a mean error in a change of 0.70 eV, against a bar of 0.35 and 1.42 for predicting no change", "least_change_taken_as_resolved": "0.95 eV"}}}, "warnings": ["Nothing tests how far the two crystals would react in time, or whether this interface could be grown. Other faces, endings or oxygen contents can give very different values."], "substrate": {"formula": "BaHCl", "space_group": "P4/nmm", "lattice_lengths_A": [4.369, 4.369, 7.188], "face": "(001)", "cells_in_the_ending": 1, "outer_planes_before_relaxing": "Cl, Ba at 1.0 Å, H₂ at 2.5 Å", "on_the_relaxed_bare_face": "each element's outermost atom lies at a depth of 0.0 Å for Cl, 1.0 Å for Ba and 2.5 Å for H", "hse06_gap_eV": 4.43, "r2scan_rvv10_gap_without_spin_orbit_coupling_eV": 3.65, "spin_orbit_coupling_included": true, "bare_ionisation_energy_eV": 6.41, "bare_electron_affinity_eV": 1.97}, "film": {"formula": "BN", "space_group": "P6_3/mmc", "lattice_lengths_A": [2.502, 2.502, 6.471], "face": "(0001)", "cells_in_the_ending": 1, "outer_planes_before_relaxing": "BN, BN at 3.2 Å", "on_the_relaxed_bare_face": "each element's outermost atom lies at a depth of 0.0 Å for B and 0.0 Å for N", "note": "The lattice lengths are the unstrained crystal's, and the bare levels the strained film's.", "hse06_gap_eV": 5.52, "r2scan_rvv10_gap_without_spin_orbit_coupling_eV": 4.72, "spin_orbit_coupling_included": false, "bare_ionisation_energy_eV": 6.66, "bare_electron_affinity_eV": 1.14}, "fit": "14 cells of BN(0001) on 4 of BaHCl(001), with [1-100] along [100], in 76.4 Å² and 240 atoms; the film is strained by +0.8% and −0.2% in the plane and +0.5% along its normal", "values": {"valence_offset_eV": -0.79, "conduction_offset_eV": 0.3, "work_of_separation_J_per_m2": 0.26, "shortest_distance_across_A": 3.19, "interface_dipole_eV": -0.54, "alignment": "straddling (type I), with the lower conduction edge in BaHCl and the higher valence edge in BaHCl"}, "standard_errors": {}, "definitions": {"valence_offset_eV": "The film's valence edge less the substrate's.", "conduction_offset_eV": "The film's conduction edge less the substrate's.", "work_of_separation_J_per_m2": "The energy to part the interface into two relaxed slabs, with the film still strained.", "shortest_distance_across_A": "The shortest distance between an atom of the substrate and one of the film.", "interface_dipole_eV": "How far joining raises the film's levels against the substrate's, from where a common vacuum level puts them."}, "search": ["the learned potential PET-MAD, with D3's dispersion, relaxed 32 placings, and has a work of separation of 0.31 J/m² for this one", "BaHCl ends, before relaxing and in one cell of its face, in Cl, Ba at 1.0 Å, H₂ at 2.5 Å", "BN ends, before relaxing and in one cell of its face, in BN, BN at 3.2 Å"], "other_endings": [], "bonding": "shortest distance across 3.19 Å (B–Cl, the film's atom first); contacts within 1.17 times their covalent radii and 0.7 Å of both atoms' shortest: none", "structure": {"cell_A": [[4.369, 0.0, 0.0], [0.0, 17.476, 0.0], [0.0, 0.0, 53.76]], "symbols": "Cl Ba H H Ba Cl Cl Ba H H Ba Cl Cl Ba H H Ba Cl Cl Ba H H Ba Cl Cl Ba H H Ba Cl Cl Ba H H Ba Cl Cl Ba H H Ba Cl Cl Ba H H Ba Cl Cl Ba H H Ba Cl Cl Ba H H Ba Cl Cl Ba H H Ba Cl Cl Ba H H Ba Cl B N B N B N B N B N B N B N B N B N B N B N B N B N B N B N B N B N B N B N B N B N B N B N B N B N B N B N B N B N B N B N B N B N B N B N B N B N B N B N B N B N B N B N B N B N B N B N B N B N B N B N B N B N B N B N B N B N B N B N B N B N B N B N B N B N B N B N B N B N B N B N B N B N B N B N B N B N B N B N B N B N B N B N B N", "substrate_atoms": 72, "positions_from_the_learned_potential_A": [[2.19, 0.0, 7.39], [0.0, 2.18, 8.42], [4.37, 17.47, 9.92], [2.18, 2.18, 9.92], [2.18, 0.0, 11.41], [0.0, 2.18, 12.4], [2.18, 0.0, 14.6], [0.0, 2.18, 15.6], [0.0, 0.0, 17.09], [2.18, 2.18, 17.09], [2.18, 0.0, 18.59], [0.0, 2.18, 19.59], [2.18, 0.0, 21.79], [4.37, 2.17, 22.82], [0.0, 17.47, 24.29], [2.18, 2.17, 24.27], [2.19, 0.01, 25.82], [4.36, 2.21, 26.6], [2.19, 4.37, 7.39], [0.0, 6.55, 8.42], [4.37, 4.37, 9.92], [2.18, 6.55, 9.92], [2.18, 4.37, 11.41], [0.0, 6.55, 12.4], [2.18, 4.37, 14.6], [0.0, 6.55, 15.6], [0.0, 4.37, 17.09], [2.18, 6.55, 17.09], [2.18, 4.37, 18.59], [0.0, 6.55, 19.59], [2.18, 4.37, 21.79], [4.36, 6.55, 22.79], [4.37, 4.37, 24.25], [2.18, 6.55, 24.24], [2.18, 4.38, 25.75], [4.35, 6.55, 26.59], [2.19, 8.74, 7.39], [0.0, 10.92, 8.42], [4.37, 8.73, 9.92], [2.18, 10.92, 9.92], [2.18, 8.74, 11.41], [0.0, 10.92, 12.4], [2.18, 8.74, 14.6], [0.0, 10.92, 15.6], [0.0, 8.74, 17.09], [2.18, 10.92, 17.09], [2.18, 8.74, 18.59], [0.0, 10.92, 19.59], [2.18, 8.74, 21.79], [4.37, 10.93, 22.81], [4.37, 8.73, 24.24], [2.18, 10.92, 24.26], [2.18, 8.73, 25.75], [4.36, 10.89, 26.59], [2.19, 13.11, 7.39], [0.0, 15.29, 8.42], [4.37, 13.1, 9.92], [2.18, 15.29, 9.92], [2.18, 13.11, 11.41], [0.0, 15.29, 12.4], [2.18, 13.11, 14.6], [0.0, 15.29, 15.6], [0.0, 13.11, 17.09], [2.18, 15.29, 17.09], [2.18, 13.11, 18.59], [0.0, 15.29, 19.59], [2.18, 13.11, 21.79], [0.0, 15.29, 22.83], [0.01, 13.1, 24.28], [2.19, 15.29, 24.29], [2.2, 13.09, 25.8], [0.01, 15.28, 26.61], [3.19, 13.92, 46.37], [2.46, 15.17, 46.37], [2.46, 15.15, 43.04], [3.19, 13.91, 43.04], [3.18, 13.92, 39.66], [2.45, 15.17, 39.66], [2.46, 15.18, 36.41], [3.19, 13.93, 36.41], [3.19, 13.93, 33.04], [2.45, 15.18, 33.04], [2.47, 15.18, 29.74], [3.2, 13.94, 29.71], [3.19, 16.42, 46.37], [2.46, 0.19, 46.37], [2.46, 0.17, 43.04], [3.19, 16.4, 43.04], [3.18, 16.42, 39.66], [2.45, 0.19, 39.66], [2.46, 0.2, 36.41], [3.19, 16.42, 36.41], [3.19, 16.43, 33.04], [2.46, 0.2, 33.04], [2.47, 0.2, 29.73], [3.2, 16.43, 29.72], [1.01, 15.17, 46.37], [0.27, 16.42, 46.37], [0.27, 16.4, 43.04], [1.0, 15.15, 43.04], [1.0, 15.17, 39.66], [0.27, 16.42, 39.66], [0.27, 16.42, 36.41], [1.0, 15.18, 36.41], [1.0, 15.18, 33.04], [0.27, 16.43, 33.04], [0.29, 16.43, 29.73], [1.02, 15.18, 29.77], [3.19, 1.44, 46.37], [2.46, 2.68, 46.37], [2.46, 2.67, 43.04], [3.19, 1.42, 43.04], [3.18, 1.44, 39.66], [2.45, 2.69, 39.66], [2.46, 2.69, 36.41], [3.19, 1.44, 36.41], [3.19, 1.45, 33.04], [2.46, 2.7, 33.04], [2.47, 2.7, 29.74], [3.2, 1.45, 29.74], [1.01, 0.19, 46.37], [0.27, 1.44, 46.37], [0.27, 1.42, 43.04], [1.0, 0.18, 43.04], [1.0, 0.19, 39.66], [0.27, 1.44, 39.66], [0.27, 1.44, 36.41], [1.0, 0.2, 36.41], [1.0, 0.2, 33.05], [0.27, 1.45, 33.04], [0.29, 1.45, 29.73], [1.02, 0.2, 29.69], [3.19, 3.93, 46.37], [2.46, 5.18, 46.37], [2.46, 5.17, 43.04], [3.19, 3.92, 43.04], [3.18, 3.94, 39.66], [2.45, 5.18, 39.66], [2.46, 5.19, 36.41], [3.19, 3.94, 36.41], [3.19, 3.94, 33.04], [2.45, 5.19, 33.04], [2.47, 5.2, 29.73], [3.2, 3.95, 29.7], [1.01, 2.68, 46.37], [0.27, 3.93, 46.37], [0.27, 3.92, 43.04], [1.0, 2.67, 43.04], [1.0, 2.69, 39.66], [0.27, 3.94, 39.66], [0.27, 3.94, 36.41], [1.0, 2.69, 36.41], [1.0, 2.7, 33.04], [0.27, 3.94, 33.04], [0.29, 3.95, 29.73], [1.02, 2.7, 29.75], [3.19, 6.43, 46.37], [2.46, 7.68, 46.37], [2.46, 7.66, 43.04], [3.19, 6.42, 43.04], [3.18, 6.43, 39.66], [2.45, 7.68, 39.66], [2.46, 7.69, 36.41], [3.19, 6.44, 36.41], [3.19, 6.44, 33.04], [2.46, 7.69, 33.04], [2.47, 7.69, 29.73], [3.2, 6.45, 29.76], [1.01, 5.18, 46.37], [0.27, 6.43, 46.37], [0.27, 6.42, 43.04], [1.0, 5.17, 43.04], [1.0, 5.18, 39.66], [0.27, 6.43, 39.66], [0.27, 6.44, 36.41], [1.0, 5.19, 36.41], [1.0, 5.19, 33.04], [0.27, 6.44, 33.04], [0.29, 6.45, 29.73], [1.02, 5.2, 29.71], [3.19, 8.93, 46.37], [2.46, 10.17, 46.37], [2.46, 10.16, 43.04], [3.19, 8.91, 43.04], [3.18, 8.93, 39.66], [2.45, 10.18, 39.66], [2.46, 10.18, 36.41], [3.19, 8.93, 36.41], [3.19, 8.94, 33.04], [2.46, 10.19, 33.04], [2.47, 10.19, 29.72], [3.2, 8.94, 29.68], [1.01, 7.68, 46.37], [0.27, 8.93, 46.37], [0.27, 8.91, 43.04], [1.0, 7.67, 43.04], [1.0, 7.68, 39.66], [0.27, 8.93, 39.66], [0.27, 8.93, 36.41], [1.0, 7.69, 36.41], [1.0, 7.69, 33.04], [0.27, 8.94, 33.03], [0.29, 8.94, 29.71], [1.02, 7.69, 29.71], [3.19, 11.42, 46.37], [2.46, 12.67, 46.37], [2.46, 12.66, 43.04], [3.19, 11.41, 43.04], [3.18, 11.42, 39.66], [2.45, 12.67, 39.66], [2.46, 12.68, 36.41], [3.19, 11.43, 36.41], [3.19, 11.43, 33.04], [2.45, 12.68, 33.04], [2.47, 12.69, 29.72], [3.2, 11.44, 29.72], [1.01, 10.17, 46.37], [0.27, 11.42, 46.37], [0.27, 11.41, 43.04], [1.0, 10.16, 43.04], [1.0, 10.18, 39.66], [0.27, 11.42, 39.66], [0.27, 11.43, 36.41], [1.0, 10.18, 36.41], [1.0, 10.19, 33.04], [0.27, 11.43, 33.04], [0.29, 11.44, 29.71], [1.02, 10.19, 29.72], [1.01, 12.67, 46.37], [0.27, 13.92, 46.37], [0.27, 13.91, 43.04], [1.0, 12.66, 43.04], [1.0, 12.67, 39.66], [0.27, 13.92, 39.66], [0.27, 13.93, 36.41], [1.0, 12.68, 36.41], [1.0, 12.68, 33.04], [0.27, 13.93, 33.04], [0.29, 13.94, 29.73], [1.02, 12.69, 29.68]], "relaxed_positions_A": [[2.19, 0.0, 7.39], [0.0, 2.18, 8.42], [4.37, 17.47, 9.92], [2.18, 2.18, 9.92], [2.18, 0.0, 11.41], [0.0, 2.18, 12.4], [2.18, 0.0, 14.6], [0.0, 2.18, 15.6], [0.0, 0.0, 17.09], [2.18, 2.18, 17.09], [2.18, 0.0, 18.59], [0.0, 2.18, 19.59], [2.18, 0.0, 21.79], [4.37, 2.19, 22.78], [-0.0, 17.48, 24.24], [2.18, 2.19, 24.25], [2.18, -0.0, 25.73], [4.36, 2.18, 26.64], [2.19, 4.37, 7.39], [0.0, 6.55, 8.42], [4.37, 4.37, 9.92], [2.18, 6.55, 9.92], [2.18, 4.37, 11.41], [0.0, 6.55, 12.4], [2.18, 4.37, 14.6], [0.0, 6.55, 15.6], [0.0, 4.37, 17.09], [2.18, 6.55, 17.09], [2.18, 4.37, 18.59], [0.0, 6.55, 19.59], [2.18, 4.37, 21.79], [4.37, 6.55, 22.79], [4.37, 4.37, 24.25], [2.18, 6.55, 24.25], [2.18, 4.37, 25.74], [4.37, 6.56, 26.65], [2.19, 8.74, 7.39], [0.0, 10.92, 8.42], [4.37, 8.73, 9.92], [2.18, 10.92, 9.92], [2.18, 8.74, 11.41], [0.0, 10.92, 12.4], [2.18, 8.74, 14.6], [0.0, 10.92, 15.6], [0.0, 8.74, 17.09], [2.18, 10.92, 17.09], [2.18, 8.74, 18.59], [0.0, 10.92, 19.59], [2.18, 8.74, 21.79], [4.37, 10.92, 22.78], [4.37, 8.74, 24.25], [2.18, 10.92, 24.24], [2.18, 8.74, 25.73], [4.37, 10.93, 26.64], [2.19, 13.11, 7.39], [0.0, 15.29, 8.42], [4.37, 13.1, 9.92], [2.18, 15.29, 9.92], [2.18, 13.11, 11.41], [0.0, 15.29, 12.4], [2.18, 13.11, 14.6], [0.0, 15.29, 15.6], [0.0, 13.11, 17.09], [2.18, 15.29, 17.09], [2.18, 13.11, 18.59], [0.0, 15.29, 19.59], [2.18, 13.11, 21.79], [-0.0, 15.29, 22.78], [-0.0, 13.11, 24.24], [2.18, 15.3, 24.24], [2.18, 13.11, 25.71], [-0.0, 15.29, 26.63], [3.21, 13.92, 46.31], [2.47, 15.17, 46.31], [2.47, 15.16, 42.98], [3.2, 13.91, 42.98], [3.2, 13.93, 39.6], [2.47, 15.17, 39.6], [2.47, 15.18, 36.35], [3.2, 13.93, 36.35], [3.2, 13.93, 33.08], [2.47, 15.18, 33.08], [2.47, 15.18, 29.84], [3.2, 13.93, 29.82], [3.21, 16.42, 46.31], [2.47, 0.19, 46.31], [2.47, 0.18, 42.98], [3.2, 16.41, 42.98], [3.2, 16.42, 39.6], [2.47, 0.19, 39.6], [2.47, 0.2, 36.35], [3.2, 16.43, 36.35], [3.2, 16.43, 33.08], [2.47, 0.2, 33.08], [2.48, 0.2, 29.83], [3.2, 16.42, 29.83], [1.02, 15.17, 46.31], [0.29, 16.42, 46.31], [0.29, 16.41, 42.98], [1.02, 15.16, 42.98], [1.01, 15.17, 39.6], [0.28, 16.42, 39.6], [0.29, 16.43, 36.35], [1.02, 15.18, 36.35], [1.02, 15.18, 33.08], [0.29, 16.42, 33.08], [0.29, 16.42, 29.82], [1.02, 15.18, 29.86], [3.21, 1.44, 46.31], [2.47, 2.69, 46.31], [2.47, 2.68, 42.98], [3.2, 1.43, 42.98], [3.2, 1.44, 39.6], [2.47, 2.69, 39.6], [2.47, 2.7, 36.35], [3.2, 1.45, 36.35], [3.2, 1.45, 33.09], [2.47, 2.7, 33.09], [2.47, 2.7, 29.83], [3.2, 1.45, 29.83], [1.02, 0.19, 46.31], [0.29, 1.44, 46.31], [0.29, 1.43, 42.98], [1.02, 0.18, 42.98], [1.01, 0.2, 39.6], [0.28, 1.44, 39.6], [0.29, 1.45, 36.35], [1.02, 0.2, 36.35], [1.02, 0.2, 33.09], [0.29, 1.45, 33.09], [0.29, 1.45, 29.81], [1.02, 0.19, 29.8], [3.21, 3.94, 46.31], [2.47, 5.19, 46.31], [2.47, 5.17, 42.98], [3.2, 3.93, 42.98], [3.2, 3.94, 39.6], [2.47, 5.19, 39.6], [2.47, 5.19, 36.35], [3.2, 3.95, 36.35], [3.2, 3.95, 33.09], [2.46, 5.19, 33.09], [2.48, 5.2, 29.83], [3.2, 3.94, 29.8], [1.02, 2.69, 46.31], [0.29, 3.94, 46.31], [0.29, 3.92, 42.98], [1.02, 2.68, 42.98], [1.01, 2.69, 39.6], [0.28, 3.94, 39.6], [0.29, 3.95, 36.35], [1.02, 2.7, 36.35], [1.02, 2.7, 33.09], [0.28, 3.94, 33.09], [0.29, 3.94, 29.82], [1.02, 2.7, 29.83], [3.21, 6.43, 46.31], [2.47, 7.68, 46.31], [2.47, 7.67, 42.98], [3.2, 6.42, 42.98], [3.2, 6.44, 39.6], [2.47, 7.68, 39.6], [2.47, 7.69, 36.35], [3.2, 6.44, 36.35], [3.2, 6.44, 33.09], [2.47, 7.68, 33.09], [2.47, 7.69, 29.84], [3.2, 6.44, 29.85], [1.02, 5.19, 46.31], [0.29, 6.43, 46.31], [0.29, 6.42, 42.98], [1.02, 5.17, 42.98], [1.01, 5.19, 39.6], [0.28, 6.44, 39.6], [0.29, 6.44, 36.35], [1.02, 5.19, 36.35], [1.01, 5.19, 33.09], [0.28, 6.44, 33.09], [0.28, 6.44, 29.82], [1.02, 5.19, 29.82], [3.21, 8.93, 46.31], [2.47, 10.18, 46.31], [2.47, 10.17, 42.98], [3.2, 8.92, 42.98], [3.2, 8.93, 39.6], [2.47, 10.18, 39.6], [2.47, 10.19, 36.35], [3.2, 8.94, 36.35], [3.19, 8.94, 33.09], [2.47, 10.19, 33.09], [2.47, 10.19, 29.85], [3.2, 8.94, 29.81], [1.02, 7.68, 46.31], [0.29, 8.93, 46.31], [0.29, 8.92, 42.98], [1.02, 7.67, 42.98], [1.01, 7.68, 39.6], [0.28, 8.93, 39.6], [0.29, 8.94, 36.35], [1.02, 7.69, 36.35], [1.01, 7.69, 33.09], [0.28, 8.93, 33.09], [0.29, 8.94, 29.83], [1.01, 7.69, 29.83], [3.21, 11.43, 46.31], [2.47, 12.68, 46.31], [2.47, 12.66, 42.98], [3.2, 11.41, 42.98], [3.2, 11.43, 39.6], [2.47, 12.68, 39.6], [2.47, 12.68, 36.35], [3.2, 11.44, 36.35], [3.2, 11.43, 33.09], [2.47, 12.68, 33.08], [2.47, 12.68, 29.85], [3.2, 11.44, 29.88], [1.02, 10.18, 46.31], [0.29, 11.43, 46.31], [0.29, 11.41, 42.98], [1.02, 10.17, 42.98], [1.01, 10.18, 39.6], [0.28, 11.43, 39.6], [0.29, 11.44, 36.35], [1.02, 10.19, 36.35], [1.01, 10.18, 33.09], [0.28, 11.43, 33.09], [0.29, 11.43, 29.83], [1.02, 10.19, 29.85], [1.02, 12.68, 46.31], [0.29, 13.92, 46.31], [0.29, 13.91, 42.98], [1.02, 12.66, 42.98], [1.01, 12.68, 39.6], [0.28, 13.93, 39.6], [0.29, 13.93, 36.35], [1.02, 12.68, 36.35], [1.01, 12.68, 33.09], [0.28, 13.93, 33.08], [0.29, 13.93, 29.83], [1.02, 12.68, 29.81]], "largest_force_eV_per_A": 0.161}, "run_times": ["structure search with the learned potential PET-MAD and D3 (240 atoms): 725 s on 16 vCPUs (Intel Xeon).", "r²SCAN+rVV10 potentials and edges of a bulk crystal in our DFT code, 2 runs (4 to 6 atoms): 3 to 5 s each on 16 vCPUs (AMD EPYC).", "HSE06 band edges of a bulk crystal in our DFT code, 2 runs (4 to 6 atoms): 4 to 6 s each on 16 vCPUs (AMD EPYC).", "r²SCAN+rVV10 relaxation of a slab in our DFT code, 3 runs (72 to 240 atoms): 67 to 1,794 s each on 16 vCPUs (Intel Xeon).", "r²SCAN+rVV10 single point of a slab in our DFT code, 3 runs (72 to 240 atoms): 42 to 496 s each on 16 vCPUs (Intel Xeon)."]}